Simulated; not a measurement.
{"property": "structure and energy of a dislocation's core", "host": "AlSb", "host_structure": "zinc-blende", "dislocation": "30° Shockley partial", "burgers_vector": "1/6⟨112⟩, 2.52 Å long", "line": "⟨110⟩", "glide_plane": "{111}", "form": "another bonding, which relaxed from the start 'shuffle set, without the glide set's core column'", "series": "The 30° Shockley partial by host and by form, and the dislocations of AlSb.", "cell": "A periodic cell of 284 atoms, 8.7 Å long along the line, has two straight dislocations of opposite sign, joined by a ribbon of intrinsic stacking fault. Each lies 19 Å from the nearest other, and the cell was strained to cancel its mean stress, except along the line. The two cores are chemically unlike, and can carry opposite charges, which shifts each one's electrostatic potential.", "method": "Plane-wave PAW DFT, at 0 K, with no vibrations or spin–orbit coupling. Every run has a cutoff of 330 eV (the middle of its fade, and below the program's default for many elements), with the DFT code's larger frozen core for Sb, and Gaussian smearing of 0.01 eV. r²SCAN relaxed the structures, at its own lattice. The values in HSE06 and a dielectric-dependent r²SCAN hybrid (9.7% exact exchange, which is 1/ε∞ in r²SCAN) are single points on those. Each supercell's energy follows the DFT code's search for lower electronic states, magnetic ones included. Forces are under 0.005 eV/Å on a 1×1×2 k-mesh that is shifted by a quarter step. The final energies and bands are on Γ-centred meshes, of 1×1×6 in r²SCAN, and 1×1×4 in HSE06 and the dielectric-dependent r²SCAN hybrid.", "search": "Classical potentials, fitted to other crystals of this sort or to this one, relaxed 693 starts from elasticity, some after heating. DFT relaxed 3 of their low or well-known forms. The learned potential PET-MAD then relaxed 320 random leaps from the lowest, and DFT relaxed 2 of its other forms. Only neutral, stoichiometric cells of this period were tried.", "definition": "Energies are for each Å of one dislocation, as the mean of the two. The excess is over the same atoms in the perfect crystal, and depends on this cell. The core's energy is that less the array's anisotropic elastic energy and the fault's, such that a lone dipole of width d along x has 2 E_core + 2 K ln(d/b) + γd. So it depends on the choice of b as the core's radius. The excess volume is the cell's over the crystal's for the same atoms, at the crystal's length along the line. Forms are compared by the core's energy, with r²SCAN's elastic and fault energies in every method.", "known_errors": "This kind of calculation missed its check against measurements. Only 4 of 11 HSE06 level depths were within a factor of 1.5 (median error 61%), and those of partials in CdTe, ZnSe and GaN, which charge each other in these cells, were 680–850% too deep. r²SCAN matched 9 of 11 imaged forms, no better than guessing, missing AlN's edge and GaN's mixed core. Two spacings in CdTe were 1% and 11% too wide. Energies and bond lengths are unchecked. For the lowest forms of 12 partials and Lomer dislocations, a cell with 1.8 times the atoms changed the core's energy by 0.005 eV/Å (2%) on average, and the array's HSE06 gap by 0.05 eV (5%). Split and metallic cores can change several times as much. In 19 random cases, twice as many leaps from another seed found a lower form twice, by up to 0.015 eV/Å (4%), and once missed the first search's, by 0.07 eV/Å (12%). In 58 tests of r²SCAN, PBEsol and RPBE on small cells, these settings gave forces within 0.5% of those at 600 eV with the default cores.", "excess_energy_eV_per_ang": {"r²SCAN": 0.661, "HSE06": 0.666, "dielectric-dependent r²SCAN hybrid": 0.685}, "agreement": "They span 0.024 eV/Å, or 4% of their mean size.", "in_r²SCAN": {"core_energy_eV_per_ang": 0.453, "elastic_energy_eV_per_ang": 0.185, "prefactor_K_eV_per_ang": 0.107, "fault_energy_mJ_per_m2": 28, "excess_volume_ang3_per_ang": 0.4, "crystal": {"lattice_ang": {"a": 6.18}, "stiffness_GPa": {"C11": 86, "C12": 40, "C44": 41}}}, "forms": {"energy_over_r²SCAN's_lowest_form_eV_per_ang": {"glide set, with its core atoms paired along the line": {"r²SCAN": 0.0, "HSE06": 0.0, "dielectric-dependent r²SCAN hybrid": 0.0}, "another bonding, which relaxed from the start 'shuffle set, without the glide set's core column'": {"r²SCAN": 0.337, "HSE06": 0.345, "dielectric-dependent r²SCAN hybrid": 0.35}}, "agreement": "No method puts another form more than 0.005 eV/Å below r²SCAN's lowest.", "caution": "Some of these results are doubtful; see the notes after them.", "starts_that_gave_no_form_of_their_own": {"glide set, unreconstructed": "It became like the form: glide set, with its core atoms paired along the line."}, "notes_on_the_results": {"caution": ["The forms' two cores ended from 21 to 26 Å apart along x. The elastic term makes up for that only roughly: one 60° core of Si differed by 0.06 eV/Å (18%) between 17 and 21 Å."]}}, "Kohn_Sham_levels": {"about": "In eV above the perfect crystal's valence edge, as the potential at the atoms farthest from the cores places it, and at the mesh's k-points. Each lowest_empty_level includes any fall that r²SCAN finds on a mesh with 3×3 points across the line, which catches valleys away from Γ. They include the shifts from the array's strain and its fault. Where has_gap is false, bands overlap or are partly filled. bands has up to four filled and four empty ones that reach into the gap (in a magnetic cell each is one spin's), each as its lowest and highest level, its filling, and at its end nearest mid-gap its shares within 2.3 bonds of the Sb core and the Al core (where an even spread gives 0.13).", "r²SCAN": {"crystal's_gap": 1.52, "highest_filled_level": 0.29, "lowest_empty_level": 0.56, "has_gap": true}, "HSE06": {"crystal's_gap": 1.79, "highest_filled_level": 0.3, "lowest_empty_level": 0.83, "has_gap": true, "bands": [[-0.16, 0.07, 1.0, 0.06, 0.16], [0.1, 0.25, 1.0, 0.63, 0.03], [0.19, 0.3, 1.0, 0.7, 0.01], [0.84, 1.11, 0.0, 0.02, 0.84], [0.94, 1.11, 0.0, 0.81, 0.02], [1.07, 1.18, 0.0, 0.2, 0.55], [1.1, 1.25, 0.0, 0.51, 0.22]]}, "dielectric-dependent r²SCAN hybrid": {"crystal's_gap": 1.92, "highest_filled_level": 0.31, "lowest_empty_level": 0.92, "has_gap": true}}, "structure_in_r²SCAN": {"about": "z is along the line, and y normal to {111}. The atoms nearest to a core are given as element, x, y and z in Å from its middle, and Löwdin charge in e (less the cell's mean). Atoms count as bonded within 1.2 times the crystal's bond, and like ones that share no unlike neighbour within 1.22 times their covalent radii's sum and 1.4 bonds (1.5 if both lack a neighbour). A core is named after the element of most of its oddly bonded atoms.", "cell_ang": [[23.01, -21.23, 1.2], [22.18, 21.23, -1.28], [0.0, 0.0, 8.74]], "Sb core": {"period_ang": 4.37, "in_8.74_ang_of_line": {"rings_of_3_4_5_or_7_atoms": {"5": 4}, "atoms_without_their_four_usual_neighbours": {"Sb bonded to 3 Al": 2, "Sb bonded to 3 Al and 1 Sb": 4}}, "shortest_and_longest_bonds_ang": {"Al–Sb": [2.62, 2.87], "Sb–Sb": [3.02, 3.02]}, "least_and_greatest_bond_angle_deg": [91, 142], "least_and_greatest_Voronoi_volume_percent_over_the_crystal's": [-4.1, 17.7], "electron's_potential_energy_around_it_over_the_far_atoms'_eV": 0.1, "atoms": ["Sb -0.94 -0.47 2.36 -0.25", "Sb -0.94 -0.47 6.73 -0.25", "Al -2.37 0.07 0.14 0.05", "Al -2.37 0.07 4.51 0.05", "Sb 1.42 2.44 1.49 0.07", "Sb 1.42 2.44 5.86 0.07", "Sb 3.01 -0.12 5.60 0.05", "Sb 3.01 -0.12 1.24 0.05", "Al -1.05 -3.08 2.60 0.06", "Al -1.05 -3.08 6.97 0.06", "Al 0.05 3.32 3.74 0.07", "Al 0.05 3.32 8.11 0.07", "Sb -2.52 2.74 4.13 -0.07", "Sb -2.52 2.74 8.50 -0.07", "Al 2.70 -2.94 0.84 0.09", "Al 2.70 -2.94 5.21 0.09", "Sb 0.25 -4.00 0.47 -0.06", "Sb 0.25 -4.00 4.84 -0.06", "Al 4.50 0.49 7.80 0.03", "Al 4.50 0.49 3.43 0.03", "Sb -4.95 -0.66 0.12 -0.07", "Sb -4.95 -0.66 4.49 -0.07"]}, "Al core": {"period_ang": 4.37, "in_8.74_ang_of_line": {"rings_of_3_4_5_or_7_atoms": {"5": 4}, "atoms_without_their_four_usual_neighbours": {"Al bonded to 1 Al and 3 Sb": 4, "Al bonded to 3 Sb": 2}}, "shortest_and_longest_bonds_ang": {"Al–Sb": [2.63, 2.82], "Al–Al": [2.93, 2.93]}, "least_and_greatest_bond_angle_deg": [91, 150], "least_and_greatest_Voronoi_volume_percent_over_the_crystal's": [-3.7, 13.5], "electron's_potential_energy_around_it_over_the_far_atoms'_eV": -0.06, "atoms": ["Al 1.67 0.78 0.07 0.11", "Al 1.68 0.78 4.44 0.11", "Al -1.91 0.43 0.83 -0.01", "Al -1.91 0.43 5.20 -0.02", "Al -0.41 -2.08 4.98 -0.02", "Al -0.41 -2.08 0.61 -0.02", "Sb 3.03 0.00 6.63 -0.04", "Sb 3.03 0.00 2.26 -0.04", "Sb 0.72 -3.23 2.77 -0.05", "Sb 0.72 -3.23 7.13 -0.05", "Sb -3.45 -0.08 3.01 -0.05", "Sb -3.45 -0.08 7.38 -0.05", "Sb -1.97 3.21 5.68 -0.06", "Sb -1.97 3.21 1.31 -0.06", "Sb 1.69 3.44 8.34 -0.05", "Sb 1.69 3.44 3.97 -0.05", "Al 3.27 -2.64 2.48 0.05", "Al 3.28 -2.64 6.85 0.05", "Al 0.42 4.36 6.08 0.06", "Al 0.42 4.36 1.71 0.06", "Sb -2.72 -3.53 0.73 -0.04", "Sb -2.72 -3.53 5.10 -0.04", "Al -3.96 -2.70 2.93 0.05", "Al -3.96 -2.70 7.30 0.05"]}}, "run_times": ["r²SCAN relaxations of a clean dipole's atoms and cell, in the DFT code, 4 runs (284 to 288 atoms): 587 to 793 s each on 16 vCPUs (AMD EPYC).", "r²SCAN band edges of a clean dipole, in the DFT code, 2 runs (284 atoms): 40 to 66 s each on 16 vCPUs (AMD EPYC).", "r²SCAN band edges of a clean dipole, in the DFT code (284 atoms): 27 s on one H100.", "r²SCAN single point of a clean dipole, with a search for lower electronic states, in the DFT code (284 atoms): 30 s on one H200.", "HSE06 single point of a clean dipole, with a search for lower electronic states, in the DFT code (284 atoms): 36 s on one H200.", "dielectric-dependent r²SCAN hybrid single point of a clean dipole, with a search for lower electronic states, in the DFT code (284 atoms): 52 s on one H200.", "r²SCAN relaxations of the stacking fault alone, in the DFT code (12 atoms): 50 s on 8 vCPUs (AMD EPYC).", "a search for other forms of the cores, with the learned potential PET-MAD, 2 runs (284 to 288 atoms): 366 to 610 s each on 16 vCPUs (AMD EPYC, Intel Xeon).", "r²SCAN single point of the perfect supercell, with a search for lower electronic states, in the DFT code (288 atoms): 20 s on one H200.", "HSE06 single point of the perfect supercell, with a search for lower electronic states, in the DFT code (288 atoms): 28 s on one H200.", "dielectric-dependent r²SCAN hybrid single point of the perfect supercell, with a search for lower electronic states, in the DFT code (288 atoms): 38 s on one H200."]}